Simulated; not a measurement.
{"series": "Wet etching by HF₂⁻, with 3 further water molecules: MF₃–OM(OH)₃", "what_changes": "the element M", "about": "These values are gathered from the members' own records, and the series may have further members that aren't given here. A pair of members is compared in the methods that have both. The methods disagree on it if two put it in opposite orders, each by more than any stated margin, and it's otherwise too close to tell if one is within that margin. Signs are counted likewise. A percentage is null where the mean size is within the margin. Agreement between methods doesn't show that they're right.", "quantities": [{"quantity": "the free-energy barrier at 25 °C, in kJ/mol, as the largest rise from the separate reactants, their complex or an intermediate", "methods_and_checks": ["Each cluster is a free molecule, whose name gives the bond that breaks after a dash, or as atoms 1 and 2 of its SMILES, and one step's rate isn't a film's etch rate. The functionals' values are def2-TZVPD single points by PySCF 2.15.1, in SMD water unless another continuum is named, on B3LYP-D4's structures, which a learned potential proposed, and with B3LYP-D4's vibrations. Any CCSD(T) is Psi4 1.11's DLPNO, with MP2's correction to the basis limit and ωB97M-V's solvation. The separate reactants are the cluster alone, and the etchant with its waters, each at 1 mol/L but for water, which is pure. Every method's barrier is along the path whose top is the lowest found by ωB97M-V, though it may start from a minimum beside that path, and every method's highest free energy is on that same path, which needn't be the lowest by the other methods. These calculations missed their check against measurements. ωB97M-V's barriers are 13 kJ/mol (17%) off on average for molecules in water, and order 49 of 53 clearly different pairs rightly, but its differences are about as far off as the measured ones are large. Against films' etch rates it's 27 kJ/mol (30%) off for Si, Ge and their compounds, and 44 (54%) too low for metals' oxides. It orders only 24 of 35 clear pairs of films rightly, and wrongly makes nitride faster than silica in dilute HF, and Ge slower than Si in H₂O₂.", {"for": ["SnF₃–OSn(OH)₃", "TiF₃–OTi(OH)₃", "ZrF₃–OZr(OH)₃", "HfF₃–OHf(OH)₃"], "about": "A metal starts with at most four neighbours here, fewer than it has in many solids, and so may react far more easily than its film. Its levels include its uptake of water, which is taken to be fast, so they aren't like for like with a nonmetal's. It can take up only the case's own few waters, which it shares with any second metal, so it may still have too few."}], "members": [{"member": "SiF₃–OSi(OH)₃", "note": "Associative. Its record lists a doubt.", "ωB97M-V": 23.6, "PBE0-D3(BJ)": 33.5, "r²SCAN-D4": 28.2, "LC-ωPBE-D3(BJ)": 30.2, "CCSD(T)": 27.4, "ωB97M-V in C-PCM": 24.0}, {"member": "GeF₃–OGe(OH)₃", "note": "Associative.", "ωB97M-V": 55.3, "PBE0-D3(BJ)": 44.9, "r²SCAN-D4": 51.1, "LC-ωPBE-D3(BJ)": 50.5, "ωB97M-V in C-PCM": 49.9}, {"member": "SnF₃–OSn(OH)₃", "note": "Binding first.", "ωB97M-V": 81.6, "PBE0-D3(BJ)": 86.6, "r²SCAN-D4": 80.2, "LC-ωPBE-D3(BJ)": 86.3, "ωB97M-V in C-PCM": 80.1}, {"member": "TiF₃–OTi(OH)₃", "note": "Binding first.", "ωB97M-V": 70.2, "PBE0-D3(BJ)": 47.1, "r²SCAN-D4": 61.5, "LC-ωPBE-D3(BJ)": 59.0, "ωB97M-V in C-PCM": 69.4}, {"member": "ZrF₃–OZr(OH)₃", "note": "Binding first.", "ωB97M-V": 49.9, "PBE0-D3(BJ)": 50.4, "r²SCAN-D4": 45.6, "LC-ωPBE-D3(BJ)": 51.5, "ωB97M-V in C-PCM": 46.3}, {"member": "HfF₃–OHf(OH)₃", "note": "Binding first.", "ωB97M-V": 56.4, "PBE0-D3(BJ)": 60.0, "r²SCAN-D4": 54.0, "LC-ωPBE-D3(BJ)": 60.1, "ωB97M-V in C-PCM": 57.1}], "agreement": {"margin": 4.0, "all methods": {"on_each_member's_sign": {"agree": 6, "disagree": 0}, "on_each_pair's_order": {"agree": 10, "disagree": 2, "too_close_to_tell": 3}}, "PBE0-D3(BJ) against ωB97M-V": {"on_each_member's_sign": {"agree": 6, "disagree": 0}, "on_each_pair's_order": {"agree": 10, "disagree": 2, "too_close_to_tell": 3}, "mean_difference": -2.42, "mean_absolute_difference_as_percent_of_the_mean_size": 15.6, "mean_absolute_difference_in_changes_between_members_as_percent_of_their_mean_size": 60.9}, "r²SCAN-D4 against ωB97M-V": {"on_each_member's_sign": {"agree": 6, "disagree": 0}, "on_each_pair's_order": {"agree": 14, "disagree": 0, "too_close_to_tell": 1}, "mean_difference": -2.73, "mean_absolute_difference_as_percent_of_the_mean_size": 7.6, "mean_absolute_difference_in_changes_between_members_as_percent_of_their_mean_size": 21.9}, "LC-ωPBE-D3(BJ) against ωB97M-V": {"on_each_member's_sign": {"agree": 6, "disagree": 0}, "on_each_pair's_order": {"agree": 12, "disagree": 0, "too_close_to_tell": 3}, "mean_difference": 0.1, "mean_absolute_difference_as_percent_of_the_mean_size": 9.7, "mean_absolute_difference_in_changes_between_members_as_percent_of_their_mean_size": 34.0}, "ωB97M-V in C-PCM against ωB97M-V": {"on_each_member's_sign": {"agree": 6, "disagree": 0}, "on_each_pair's_order": {"agree": 13, "disagree": 0, "too_close_to_tell": 2}, "mean_difference": -1.7, "mean_absolute_difference_as_percent_of_the_mean_size": 3.7, "mean_absolute_difference_in_changes_between_members_as_percent_of_their_mean_size": 12.3}}}, {"quantity": "the path's highest free energy above the separate reactants at 25 °C, in kJ/mol", "methods_and_checks": ["Each cluster is a free molecule, whose name gives the bond that breaks after a dash, or as atoms 1 and 2 of its SMILES, and one step's rate isn't a film's etch rate. The functionals' values are def2-TZVPD single points by PySCF 2.15.1, in SMD water unless another continuum is named, on B3LYP-D4's structures, which a learned potential proposed, and with B3LYP-D4's vibrations. Any CCSD(T) is Psi4 1.11's DLPNO, with MP2's correction to the basis limit and ωB97M-V's solvation. The separate reactants are the cluster alone, and the etchant with its waters, each at 1 mol/L but for water, which is pure. Every method's barrier is along the path whose top is the lowest found by ωB97M-V, though it may start from a minimum beside that path, and every method's highest free energy is on that same path, which needn't be the lowest by the other methods. These calculations missed their check against measurements. ωB97M-V's barriers are 13 kJ/mol (17%) off on average for molecules in water, and order 49 of 53 clearly different pairs rightly, but its differences are about as far off as the measured ones are large. Against films' etch rates it's 27 kJ/mol (30%) off for Si, Ge and their compounds, and 44 (54%) too low for metals' oxides. It orders only 24 of 35 clear pairs of films rightly, and wrongly makes nitride faster than silica in dilute HF, and Ge slower than Si in H₂O₂.", {"for": ["SnF₃–OSn(OH)₃", "TiF₃–OTi(OH)₃", "ZrF₃–OZr(OH)₃", "HfF₃–OHf(OH)₃"], "about": "A metal starts with at most four neighbours here, fewer than it has in many solids, and so may react far more easily than its film. Its levels include its uptake of water, which is taken to be fast, so they aren't like for like with a nonmetal's. It can take up only the case's own few waters, which it shares with any second metal, so it may still have too few."}], "members": [{"member": "SiF₃–OSi(OH)₃", "ωB97M-V": 16.5, "PBE0-D3(BJ)": 17.1, "r²SCAN-D4": 6.7, "LC-ωPBE-D3(BJ)": 25.2, "CCSD(T)": 26.6, "ωB97M-V in C-PCM": 10.7}, {"member": "GeF₃–OGe(OH)₃", "ωB97M-V": 22.6, "PBE0-D3(BJ)": 15.9, "r²SCAN-D4": 9.4, "LC-ωPBE-D3(BJ)": 25.7, "ωB97M-V in C-PCM": 9.4}, {"member": "SnF₃–OSn(OH)₃", "ωB97M-V": -110.2, "PBE0-D3(BJ)": -95.3, "r²SCAN-D4": -130.0, "LC-ωPBE-D3(BJ)": -101.9, "ωB97M-V in C-PCM": -137.8}, {"member": "TiF₃–OTi(OH)₃", "ωB97M-V": -14.3, "PBE0-D3(BJ)": 1.9, "r²SCAN-D4": -25.7, "LC-ωPBE-D3(BJ)": 1.0, "ωB97M-V in C-PCM": -38.9}, {"member": "ZrF₃–OZr(OH)₃", "ωB97M-V": -55.6, "PBE0-D3(BJ)": -38.8, "r²SCAN-D4": -61.7, "LC-ωPBE-D3(BJ)": -48.5, "ωB97M-V in C-PCM": -111.0}, {"member": "HfF₃–OHf(OH)₃", "ωB97M-V": -76.2, "PBE0-D3(BJ)": -53.3, "r²SCAN-D4": -75.5, "LC-ωPBE-D3(BJ)": -65.8, "ωB97M-V in C-PCM": -121.6}], "agreement": {"margin": 4.0, "all methods": {"on_each_member's_sign": {"agree": 5, "disagree": 0, "too_close_to_tell": 1}, "on_each_pair's_order": {"agree": 14, "disagree": 0, "too_close_to_tell": 1}}, "PBE0-D3(BJ) against ωB97M-V": {"on_each_member's_sign": {"agree": 5, "disagree": 0, "too_close_to_tell": 1}, "on_each_pair's_order": {"agree": 14, "disagree": 0, "too_close_to_tell": 1}, "mean_difference": 10.8, "mean_absolute_difference_as_percent_of_the_mean_size": 26.4, "mean_absolute_difference_in_changes_between_members_as_percent_of_their_mean_size": 20.1}, "r²SCAN-D4 against ωB97M-V": {"on_each_member's_sign": {"agree": 6, "disagree": 0}, "on_each_pair's_order": {"agree": 14, "disagree": 0, "too_close_to_tell": 1}, "mean_difference": -9.93, "mean_absolute_difference_as_percent_of_the_mean_size": 20.6, "mean_absolute_difference_in_changes_between_members_as_percent_of_their_mean_size": 12.8}, "LC-ωPBE-D3(BJ) against ωB97M-V": {"on_each_member's_sign": {"agree": 5, "disagree": 0, "too_close_to_tell": 1}, "on_each_pair's_order": {"agree": 14, "disagree": 0, "too_close_to_tell": 1}, "mean_difference": 8.82, "mean_absolute_difference_as_percent_of_the_mean_size": 17.9, "mean_absolute_difference_in_changes_between_members_as_percent_of_their_mean_size": 7.3}, "ωB97M-V in C-PCM against ωB97M-V": {"on_each_member's_sign": {"agree": 6, "disagree": 0}, "on_each_pair's_order": {"agree": 14, "disagree": 0, "too_close_to_tell": 1}, "mean_difference": -28.7, "mean_absolute_difference_as_percent_of_the_mean_size": 58.2, "mean_absolute_difference_in_changes_between_members_as_percent_of_their_mean_size": 35.3}}}]}